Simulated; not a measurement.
{"formula": "Nb12P7", "space_group": "P-6", "property": "plasma frequency and Fermi velocity", "method": {"name": "r²SCAN", "program": "The DFT code and BoltzTraP2 26.3.1", "known_error": "In our tests on 28 metals, its plasma frequencies missed the measured ones by 13% in the median and were mostly too high, most of all in the magnets Fe and FeSn, at 1.7 and 2.6 times the measured."}, "notes": ["BoltzTraP2 interpolated the bands from 580 irreducible k-points. The sums over the Fermi surface are at 300 K, without spin–orbit coupling. The plasma frequency is Drude's, unscreened. All electrons are taken to have one mean free path λ, which isn't calculated. Correlations that make electrons heavier are left out."], "structure": {"cell": {"a": 10.024, "c": 3.433}, "sites": [["Nb", "3j", 0.0145, 0.2668, 0], ["Nb", "3j", 0.1318, 0.6288, 0], ["Nb", "3k", 0.2015, 0.1954, 0.5], ["Nb", "3k", 0.5187, 0.1376, 0.5], ["P", "1a", 0, 0, 0], ["P", "3j", 0.4377, 0.2823, 0], ["P", "3k", 0.1702, 0.4651, 0.5]], "relaxed_in": "r²SCAN", "starting_structure": "a guess, made by putting other elements into another crystal's structure, and relaxing or resizing it with learned potentials"}, "values": {"plasma_frequency_eV": 1.44, "rms_fermi_velocity_1e5_m_per_s": 1.95, "resistivity_times_mean_free_path_1e-16_ohm_m2": 49.6, "lowest_plasma_frequency_eV": 1.25, "highest_plasma_frequency_eV": 1.77, "resistivity_times_mean_free_path_along_best_axis_1e-16_ohm_m2": 35.3, "resistivity_times_mean_free_path_along_worst_axis_1e-16_ohm_m2": 62.2}, "ground_state": {"method": "r²SCAN", "program": "dft", "energy_above_hull_meV_per_atom": 14, "magnetic_order": "none"}, "notes_on_the_results": {"notes": ["The plasma frequency is 1.25 eV in the ab plane and 1.77 along c, with a root mean square of 1.44. On their own k-mesh, these sums have 0.33 states per eV and atom at the Fermi level.", "The resistivity times λ is 62.2 × 10⁻¹⁶ Ω m² in the ab plane and 35.3 along c, with a harmonic mean of 49.6."]}, "run_times": {"this_property": ["r²SCAN single point with band energies, 7 runs (19 atoms, 192 k-points): from 16 s (bands at 40 k-points) to 57 s (bands at 320 k-points) on 16 vCPUs (AMD EPYC), summing to 4.6 min.", "BoltzTraP2, band interpolation and Boltzmann transport, 4 runs (19 atoms, 9 bands): from 4 s (40 irreducible k-points) to 7 s (580 irreducible k-points) on 4 vCPUs (AMD EPYC), summing to 20 s.", "Together these used 75 vCPU-minutes."]}}